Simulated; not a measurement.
{"series": "Paramagnetic pairs with As on a site of Si in 4H-SiC, at the charge +2", "what_changes": "its partner (a small v is a vacancy)", "about": "These values are gathered from the members' own records, and the series may have further members that aren't given here. A pair of members is compared in the methods that have both. The methods disagree on it if two put it in opposite orders, each by more than any stated margin, and it's otherwise too close to tell if one is within that margin. Signs are counted likewise. A percentage is null where the mean size is within the margin. Agreement between methods doesn't show that they're right.", "quantities": [{"quantity": "the principal hyperfine coupling of ¹³C, for the shell and along the axis where it's largest in HSE06, in MHz", "methods_and_checks": ["These are calculated by DFT in VASP, in HSE06, a dielectric-dependent PBE0, r²SCAN and PBEsol, all at HSE06's static structure, with no spin–orbit coupling. Even in the hybrids, a small isotropic part can be off by tens of per cent or more for that reason, as each record's tests on radicals show. Each cell has one k-point. For the same spin density a coupling goes as 1/S. Against measured couplings, HSE06's median error in size was 7% for nuclei other than transition-metal guests' own, which passed our check, and 39% for those, which missed it: d³ and d⁵ ions were too small, and the d⁷ and d⁸ ions of Co, Ni and Cu too large."], "members": [{"member": "O_C, S = 1/2", "note": "on the hexagonal site of C and the quasi-cubic site of Si", "HSE06": 26.8, "DD-PBE0": 25.9, "r²SCAN": 34.9, "PBEsol": 23.9}, {"member": "v_C, S = 1/2", "note": "on the hexagonal site of C and the hexagonal site of Si", "HSE06": 24.6, "DD-PBE0": 24.4, "r²SCAN": 29.7, "PBEsol": 23.4}], "agreement": {"margin": 1.0, "all methods": {"on_each_member's_sign": {"agree": 2, "disagree": 0}, "on_each_pair's_order": {"agree": 0, "disagree": 0, "too_close_to_tell": 1}}, "DD-PBE0 against HSE06": {"on_each_member's_sign": {"agree": 2, "disagree": 0}, "on_each_pair's_order": {"agree": 1, "disagree": 0}, "mean_difference": -0.55, "mean_absolute_difference_as_percent_of_the_mean_size": 2.1, "mean_absolute_difference_in_changes_between_members_as_percent_of_their_mean_size": 31.8}, "r²SCAN against HSE06": {"on_each_member's_sign": {"agree": 2, "disagree": 0}, "on_each_pair's_order": {"agree": 1, "disagree": 0}, "mean_difference": 6.6, "mean_absolute_difference_as_percent_of_the_mean_size": 25.7, "mean_absolute_difference_in_changes_between_members_as_percent_of_their_mean_size": 136.4}, "PBEsol against HSE06": {"on_each_member's_sign": {"agree": 2, "disagree": 0}, "on_each_pair's_order": {"agree": 0, "disagree": 0, "too_close_to_tell": 1}, "mean_difference": -2.05, "mean_absolute_difference_as_percent_of_the_mean_size": 8.0, "mean_absolute_difference_in_changes_between_members_as_percent_of_their_mean_size": 77.3}}}, {"quantity": "the principal hyperfine coupling of ²⁹Si, for the shell and along the axis where it's largest in HSE06, in MHz", "methods_and_checks": ["These are calculated by DFT in VASP, in HSE06, a dielectric-dependent PBE0, r²SCAN and PBEsol, all at HSE06's static structure, with no spin–orbit coupling. Even in the hybrids, a small isotropic part can be off by tens of per cent or more for that reason, as each record's tests on radicals show. Each cell has one k-point. For the same spin density a coupling goes as 1/S. Against measured couplings, HSE06's median error in size was 7% for nuclei other than transition-metal guests' own, which passed our check, and 39% for those, which missed it: d³ and d⁵ ions were too small, and the d⁷ and d⁸ ions of Co, Ni and Cu too large."], "members": [{"member": "O_C, S = 1/2", "note": "on the hexagonal site of C and the quasi-cubic site of Si", "HSE06": -36.5, "DD-PBE0": -36.1, "r²SCAN": -37.9}, {"member": "v_C, S = 1/2", "note": "on the hexagonal site of C and the hexagonal site of Si", "HSE06": -71.1, "DD-PBE0": -68.7, "r²SCAN": -87.0, "PBEsol": -65.2}]}]}